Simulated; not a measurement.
{"reaction": "Pt(CH3)2(cod) + CH3 → Pt(cyclo[CH2CH2CHCHCH2CHCHCH])(CH3)2 + CH4", "what": "Abstraction in the gas: CH3 takes H from C.", "abbreviations": {"cod": "1,5-cyclooctadiene, C8H12"}, "about": "One reaction of two uncharged molecules in the gas. The first is a precursor for atomic layer or chemical vapour deposition, a fragment of one or the product of its earlier exchanges, and the other a co-reactant, etchant, by-product or radical that it may meet. Such reactions run where doses overlap, and are only analogues of those on a surface. The reaction was listed by rule, so the same pair may react faster in another way, and its molecules may never have been made. Each is taken as a monomer, though some, such as BH3 and many of Al's, dimerise. Formulas show which atoms are joined, and no multiple bonds.", "method": {"program": "PySCF 2.15.1, in Gaussian basis sets with density fitting. Elements beyond Kr have scalar-relativistic core potentials, and lighter ones no relativity.", "search": "The learned potential OrbMol-v2 searched each molecule's shapes, conformers and spins. It sought the path from random guesses with the bonds half made, and by drawing the free molecules together, and followed each saddle down on both sides. Isomers of one complex are taken to interconvert freely.", "structures": "The lowest few forms of each molecule and the lowest path's saddles were relaxed in ωB97X-D3(BJ), in def2-TZVP with def2-SVP on C and H. So were that path's intermediates, and the reactants' complex and the deepest one where the potential binds them by over 34 kJ/mol, in one whole spin. That functional also gave the harmonic vibrations (by finite differences), the dipoles, the Mayer bond orders and the Hirshfeld charges, whose free atoms are spherical, spin-restricted Hartree–Fock ones.", "energies": "Single points on those structures in def2-TZVPD, with no counterpoise correction. ωB97M-V is the main method, and each molecule has the spin that is lowest in it. Open shells are unrestricted, and so is a singlet saddle, pair's complex or molecule with a partly filled d shell, where ωB97X-D3(BJ) finds that lower. Those states were tested for stability only in that functional, from which the others start. The d⁰ molecules of Cr, Ru and Os were tested too, unless a doubt says otherwise, but are taken as open shells only where all four functionals prefer that by 8 kJ/mol or more, since exact exchange favours it. Other singlet molecules are restricted and untested. r²SCAN has no exact exchange, and usually puts barriers too low. Spin–orbit coupling is left out, but for the levels of free O, OH and halogen atoms, which are from separate first-order PBE0 runs in our DFT code.", "thermal_terms": "Ideal gases at 1 bar, of rigid rotors with unscaled harmonic vibrations, each in one conformer. The entropy of modes under about 100 cm⁻¹ is damped by Grimme's formula. All the methods share these terms.", "rates": "Transition-state theory from the free reactants over each saddle, with Eckart's tunnelling. That is in series with their meeting, as hard spheres 5 Å across, and with the products' parting, by detailed balance with such a meeting (or for a single product, with its falling apart at kT/h). They're forward rates, in the limit of high pressure, with any complex in a steady state. An error of 10 kJ/mol changes one eightfold at 300 °C. The shared entropies' error can be tenfold too, and isn't in the spread."}, "known_errors": ["Against measurements on small molecules, ωB97M-V missed three of our five marks. Its reaction enthalpies are off by 7 kJ/mol on average (8%) in 27 cases with no transition metal, which passed, and by 20 (24%) in 14 with one, which missed. Its 16 rates of abstraction are off threefold on average, which passed. Its 12 other rates are off twentyfold, and their changes between like cases by 106%, which missed. The worst are its only two of transition metals: Ti(NMe2)4 with NH3 is ten million times too slow, for no known reason, and Fe(CO)4 with H2, which changes spin, 20,000 times too fast. Its 20 activation energies are off by 7 kJ/mol (42%), which missed. In that order CCSD(T), which lacks that Ti case, is off by 6%, 16%, elevenfold, eightfold and 21%. Four more cases have no calculated rate. Nearly all the rates are of silanes and germanes, and none is of Mo, W, Ru, Rh or Ir, nor of an exchange between centres, a silylation, an addition to an oxo or a transfer of O.", "In 47 random cases with a rate, most of them small, a separate search from other random starts gave one over ten times higher in 1 (2%), by 300,000 times, and over ten times lower in 2.", "DFT refines only the potential's lowest saddle for a stage, unless that fails. "], "molecules": {"Pt(CH3)2(cod)": {"spin": "singlet", "reacting_bonds": ["C–H 1.11 Å, order 0.94"], "charges_e": ["Pt +0.36", "C -0.07"], "dipole_D": 3.82, "symmetry_number": 2}, "CH3": {"spin": "doublet", "dipole_D": 0.0, "symmetry_number": 6}, "Pt(cyclo[CH2CH2CHCHCH2CHCHCH])(CH3)2": {"spin": "doublet", "charges_e": ["Pt +0.35"], "dipole_D": 3.62, "symmetry_number": 1}, "CH4": {"spin": "singlet", "reacting_bonds": ["C–H 1.10 Å, order 1.00"], "dipole_D": 0.0, "symmetry_number": 12}}, "reaction_enthalpy_at_298_K_kJ_mol": {"ωB97M-V": -65.0, "PW6B95-D3(BJ)": -76.0, "PBE0-D3(BJ)": -68.0, "r²SCAN-D4": -69.3, "range": "11.0 kJ/mol, 16% of their mean size", "signs": "agree"}, "of_which_zero_point_kJ_mol": 2.6, "reaction_entropy_at_298_K_J_mol_K": 6.7, "ωB97M-V_reaction_free_energy_at_1_bar_kJ_mol": {"100 °C": -67.4, "200 °C": -67.8, "300 °C": -68.2, "400 °C": -68.5}, "paths": [{"whole_spin": "doublet", "tries": 176, "path": "The lowest found. A lower one may exist.", "stages": [{"saddle_between": "the reactants' complex and the products' complex, by descents on the potential, whose saddle is like this one", "imaginary_mode_cm-1": "1578i", "enthalpy_over_the_free_reactants_at_298_K_kJ_mol": {"ωB97M-V": 34.2, "PW6B95-D3(BJ)": 22.2, "PBE0-D3(BJ)": 17.5, "r²SCAN-D4": 15.1, "range": "19.1 kJ/mol, 86% of their mean size", "signs": "agree"}, "of_which_zero_point_kJ_mol": -3.6, "entropy_at_298_K_J_mol_K": -128.2, "parting": ["C–H 1.28 Å, order 0.56"], "forming": ["C–H 1.44 Å, order 0.48"], "charge_on_the_first_reactants_atoms_e": 0.01, "spin_on_them": 0.44, "structure_Å": "Pt 0.00 0.00 0.00; C 1.38 0.34 -1.49; H 2.40 0.02 -1.21; H 1.42 1.40 -1.78; H 1.09 -0.23 -2.39; C -1.20 1.35 -0.98; H -1.18 1.20 -2.07; H -2.26 1.30 -0.65; H -0.84 2.37 -0.78; C -1.64 -0.88 1.23; H -2.53 -0.74 0.60; C -1.15 0.25 1.87; H -1.70 1.18 1.73; C -0.15 0.26 3.01; H -0.67 0.12 3.97; H 0.29 1.28 3.03; C 0.99 -0.76 2.85; H 0.68 -1.74 3.25; H 1.84 -0.44 3.47; C 1.46 -0.93 1.42; H 2.41 -0.44 1.16; C 1.00 -1.91 0.55; H 1.62 -2.15 -0.32; C -0.10 -2.88 0.85; H 0.40 -3.79 1.59; H -0.39 -3.42 -0.06; C -1.31 -2.32 1.60; H -1.17 -2.40 2.69; H -2.19 -2.95 1.37; C 0.93 -4.74 2.53; H 0.14 -4.87 3.27; H 1.83 -4.24 2.90; H 1.13 -5.63 1.92"}], "lowest_complexes_found": [{"what": "the reactants' complex", "enthalpy_over_the_free_reactants_at_298_K_kJ_mol": {"ωB97M-V": -30.6, "PW6B95-D3(BJ)": -28.3, "PBE0-D3(BJ)": -30.5, "r²SCAN-D4": -29.0, "range": "2.3 kJ/mol, 8% of their mean size", "signs": "agree"}, "entropy_at_298_K_J_mol_K": -149.6, "parting": ["C–H 1.10 Å, order 0.93"], "forming": ["C–H 2.83 Å, order 0.00"], "other_bonds_between_the_two": ["Pt–C 2.18 Å, order 0.84"], "charge_on_the_first_reactants_atoms_e": 0.13, "spin_on_them": 0.7}]}], "rates": {"°C": [100, 200, 300, 400], "log10_rate_constant_cm3_per_molecule_and_s": {"ωB97M-V": [-17.2, -16.5, -15.9, -15.4], "PW6B95-D3(BJ)": [-15.6, -15.2, -14.8, -14.5], "PBE0-D3(BJ)": [-15.0, -14.7, -14.4, -14.1], "r²SCAN-D4": [-14.7, -14.4, -14.2, -13.9], "range": [2.5, 2.1, 1.7, 1.5]}, "ωB97M-V_log10_chance_per_collision": [-8.0, -7.3, -6.7, -6.3], "ωB97M-V_limited_at_300_°C_by": "a saddle", "ωB97M-V_tunnelling_factor_at_the_highest_saddle": [5.8, 2.8, 2.0, 1.7]}, "run_times": ["search over shapes, conformers and spins, with the learned potential OrbMol-v2, 2 runs (28 to 29 atoms): 116 to 180 s each on 16 vCPUs (AMD EPYC).", "ωB97X-D3(BJ) relaxations and vibrations, and single points in four functionals, in PySCF, 2 runs (28 to 29 atoms): 2,460 to 5,615 s each on 8 vCPUs (AMD EPYC).", "search over shapes, conformers and spins, with the learned potential OrbMol-v2, 2 runs (4 to 5 atoms): 9 to 13 s each on 4 vCPUs (AMD EPYC, Intel Xeon).", "ωB97X-D3(BJ) relaxations and vibrations, and single points in four functionals, in PySCF, 2 runs (4 to 5 atoms): 15 to 17 s each on 4 vCPUs (AMD EPYC).", "search for a reaction's path, with the learned potential OrbMol-v2, 2 runs (33 atoms): 1,439 to 1,494 s each on 16 vCPUs (AMD EPYC).", "ωB97X-D3(BJ) saddle search and vibrations, and single points in four functionals, in PySCF (33 atoms): 5,286 s on 16 vCPUs (AMD EPYC).", "ωB97X-D3(BJ) relaxation of a complex, its vibrations, and single points in four functionals, in PySCF (33 atoms): 5,794 s on 16 vCPUs (AMD EPYC)."]}